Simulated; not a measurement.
{"property": "energy of a planar fault", "host": "Ta", "host_structure": "bcc", "fault": "coherent twin boundary on (1 1 2)", "condition": "−3% of normal strain", "series": ["The coherent twin boundary on (1 1 2) in bcc Ta, by normal strain"], "definition": "The energy is the excess over the perfect crystal, for each unit of the fault's area. The crystal is mirrored across the boundary. As it relaxed, its two sides moved 0.5 Å sideways from the ideal structure's. The strain lies along the normal, with the plane's lattice held, and the crystal free to shear. Every functional's energy is at r²SCAN's constant normal stress, and counts the work done against that, which is most of the strain's effect, so their agreement on it says little.", "method": "r²SCAN, with plane waves and PAW, in a periodic cell of 26 atoms with no vacuum, and two boundaries in its 34 Å. Its structure was searched for in the unstrained neutral crystal. The learned potential PET-MAD relaxed 32 shaken starts, of which 24 covered the two sides' translations, and 4 in cells doubled in the plane. r²SCAN relaxed the ideal structure, the potential's lowest and a shake of the best, with the atoms and the cell's third vector free. No atom was added or removed. The best was then shaken and relaxed again with the normal strain, so a quite different form that this favours would be missed. The plane waves faded out smoothly about a cutoff of 330 eV, with Gaussian smearing of 0.2 eV, and energies are taken to zero width. It was relaxed on 14×9×2 k-points, and its energy is on 28×17×3. The DFT code's search for lower electronic states ran on each final structure, and included magnetic ones. PBEsol, RPBE and LDA repeated it as single points on r²SCAN's structures, at 300, 300 and 300 eV. The structures were scaled by 0.993 for PBEsol, 1.010 for RPBE and 0.984 for LDA, which brings the pure host to that functional's own volume. There is no spin–orbit coupling, and no vibration or temperature. Neighbours are listed out to 3.49 Å, or to 1.22 times the nearest one's distance if that is more.", "known_errors": "Boundaries of this sort haven't been checked against measurements. Cells half as long again moved 14 faults' energies by 1.2 mJ/m² (0.5%) on average, and at most by 9 (2.5%). A search with about three times the starts changed none of 19 boundaries drawn at random. A metal's expansion is an estimate, corrected by the finer mesh's stress and a guessed stiffness, and can differ by 0.05 Å from its relaxed structure's. The effect of strain or of carriers hasn't been checked against measurements.", "fault_energy_mJ_per_m2": {"r2SCAN": 286, "PBEsol": 300, "RPBE": 273, "LDA": 308}, "agreement": "The methods agree on the sign. They span 35, or 12% of their mean size.", "at_the_fault_r2SCAN": {"energy_for_each_cell_of_the_plane_meV": 238.5, "area_of_that_cell_ang2": 13.38, "on_the_coarser_mesh_mJ_per_m2": 284, "expansion_along_the_normal_ang": 0.03, "nearest_inequivalent_atoms": [{"element": "Ta", "height_ang": -4.6, "neighbours_ang": "1 Ta at 2.754, 1 Ta at 2.787, 4 Ta at 2.846, 2 Ta at 2.862, 1 Ta at 3.211, 1 Ta at 3.242, 4 Ta at 3.285", "bader_charge_e": 0.01}, {"element": "Ta", "height_ang": -3.28, "neighbours_ang": "1 Ta at 2.784, 2 Ta at 2.822, 1 Ta at 2.832, 2 Ta at 2.848, 2 Ta at 2.862, 1 Ta at 3.187, 1 Ta at 3.249, 2 Ta at 3.279, 2 Ta at 3.286", "bader_charge_e": 0.02}, {"element": "Ta", "height_ang": -2.01, "neighbours_ang": "1 Ta at 2.729, 1 Ta at 2.754, 2 Ta at 2.822, 2 Ta at 2.836, 2 Ta at 2.862, 1 Ta at 3.211, 2 Ta at 3.279, 2 Ta at 3.363", "bader_charge_e": -0.05}, {"element": "Ta", "height_ang": -0.66, "neighbours_ang": "1 Ta at 2.728, 3 Ta at 2.835, 2 Ta at 2.862, 2 Ta at 3.035, 2 Ta at 3.040, 1 Ta at 3.187, 2 Ta at 3.363", "bader_charge_e": 0.02}]}, "perfect_crystal_r2SCAN": {"space_group": "Im-3m (229)", "unstrained_cell_to_which_the_indices_refer": {"a_ang": 3.305, "b_ang": 3.305, "c_ang": 3.305, "alpha": 90.0, "beta": 90.0, "gamma": 90.0}, "bulk_modulus_at_fixed_shape_and_sites_GPa": 200, "stress_xx_yy_zz_GPa_tension_positive": [-5.0, -5.2, -9.4], "atoms": [{"element": "Ta", "neighbours_ang": "2 Ta at 2.789, 4 Ta at 2.842, 2 Ta at 2.862, 2 Ta at 3.234, 4 Ta at 3.291", "bader_charge_e": 0.0}]}, "structure_r2SCAN": {"space_group": "Pmn2_1 (31)", "cell_ang": [[2.862, 0.0, 0.0], [0.0, 4.674, 0.0], [0.0, 0.0, 34.093]], "atoms_ang": ["Ta 0.484 2.335 0.639", "Ta 2.402 -0.002 1.946", "Ta 1.450 2.335 3.259", "Ta 0.491 -0.002 4.566", "Ta 2.391 2.335 5.880", "Ta 1.447 -0.002 7.149", "Ta 0.586 2.335 8.507", "Ta 2.023 -0.002 9.817", "Ta 0.024 2.335 11.176", "Ta 0.968 -0.002 12.444", "Ta 1.930 2.335 13.758", "Ta 0.027 -0.002 15.064", "Ta 0.979 2.335 16.378", "Ta 1.923 -0.002 17.685", "Ta 0.005 2.335 18.993", "Ta 0.957 -0.002 20.306", "Ta 1.915 2.335 21.613", "Ta 0.015 -0.002 22.926", "Ta 0.960 2.335 24.196", "Ta 1.820 -0.002 25.553", "Ta 0.383 2.335 26.863", "Ta 2.382 -0.002 28.222", "Ta 1.438 2.335 29.491", "Ta 0.476 -0.002 30.804", "Ta 2.379 2.335 32.111", "Ta 1.427 -0.002 33.424"]}, "run_times": ["r²SCAN relaxation of the perfect crystal, in the DFT code (1 atoms): 18 s on 8 vCPUs (AMD EPYC).", "a search of a boundary's structures on the learned potential PET-MAD (26 atoms): 58 s on 16 vCPUs (AMD EPYC).", "r²SCAN relaxation of a fault, with single points of it and of the perfect crystal, in the DFT code, in which at least one calculation stopped for want of memory (26 atoms): 2,275 s on 16 vCPUs (AMD EPYC).", "r²SCAN relaxation of a fault under its strain or carriers, with single points of it and of the perfect crystal, in the DFT code (26 atoms): 762 s on 16 vCPUs (AMD EPYC).", "PBEsol search for the perfect crystal's volume, in the DFT code (1 atoms): 7 s on 8 vCPUs (AMD EPYC).", "PBEsol single points on r²SCAN's structures, in the DFT code (26 atoms): 353 s on 16 vCPUs (AMD EPYC).", "RPBE search for the perfect crystal's volume, in the DFT code (1 atoms): 6 s on 8 vCPUs (AMD EPYC).", "RPBE single points on r²SCAN's structures, in the DFT code (26 atoms): 364 s on 16 vCPUs (AMD EPYC).", "LDA search for the perfect crystal's volume, in the DFT code (1 atoms): 16 s on 8 vCPUs (Intel Xeon).", "LDA single points on r²SCAN's structures, in the DFT code (26 atoms): 739 s on 16 vCPUs (Intel Xeon)."]}